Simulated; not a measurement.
{"series": "The (11-20) films of WC (WC type)", "what_changes": "the thickness", "about": "These values are gathered from the members' own records, and the series may have further members that aren't given here. A pair of members is compared in the methods that have both. The methods disagree on it if two put it in opposite orders, each by more than any stated margin, and it's otherwise too close to tell if one is within that margin. Signs are counted likewise. A percentage is null where the mean size is within the margin. Agreement between methods doesn't show that they're right.", "quantities": [{"quantity": "the ballistic conductance per area along [0001], in 1/(fΩ m²)", "methods_and_checks": ["Plane-wave DFT in VASP, for perfect, free-standing cuts through the crystal, relaxed in r²SCAN in their shortest repeat, and scaled to each other method's lattice. PBEsol+SOC has spin–orbit coupling. Sizes are nominal. The ballistic conductance counts the open channels at 300 K, and isn't a resistivity. It hasn't been checked against measurements."], "members": [{"member": "0.44 nm, of W3C3", "note": "It has moments in r²SCAN, unlike the bulk in these runs. r²SCAN tends to overestimate a metal's moments, so they may be too large or spurious. The methods differ by over half on the largest moment, which is part of their spread. In r²SCAN two starts ended in different states of the spins, and this is the lowest that we found.", "r²SCAN": 1.07, "PBEsol": 1.3, "RPBE": 1.18, "PBEsol+SOC": 1.18}, {"member": "0.73 nm, of W5C5", "note": "It has moments in r²SCAN, unlike the bulk in these runs. r²SCAN tends to overestimate a metal's moments, so they may be too large or spurious. The methods differ by over half on the largest moment, which is part of their spread.", "r²SCAN": 0.538, "PBEsol": 0.606, "RPBE": 0.56, "PBEsol+SOC": 0.597}, {"member": "1.17 nm, of W8C8", "note": "It has moments in r²SCAN, unlike the bulk in these runs. r²SCAN tends to overestimate a metal's moments, so they may be too large or spurious. The methods differ by over half on the largest moment, which is part of their spread.", "r²SCAN": 0.439, "PBEsol": 0.467, "RPBE": 0.463, "PBEsol+SOC": 0.469}, {"member": "1.75 nm, of W12C12", "note": "It has moments in r²SCAN, unlike the bulk in these runs. r²SCAN tends to overestimate a metal's moments, so they may be too large or spurious. The methods differ by over half on the largest moment, which is part of their spread. In RPBE two starts ended in different states of the spins. ", "r²SCAN": 0.347, "PBEsol": 0.37, "RPBE": 0.348, "PBEsol+SOC": 0.363}, {"member": "3.06 nm, of W21C21", "note": "It has moments in r²SCAN, unlike the bulk in these runs. r²SCAN tends to overestimate a metal's moments, so they may be too large or spurious. The methods differ by over half on the largest moment, which is part of their spread.", "r²SCAN": 0.286, "PBEsol": 0.31, "RPBE": 0.297, "PBEsol+SOC": 0.312}], "agreement": {"margin": 0.007, "all methods": {"on_each_member's_sign": {"agree": 5, "disagree": 0}, "on_each_pair's_order": {"agree": 10, "disagree": 0}}, "PBEsol against r²SCAN": {"on_each_member's_sign": {"agree": 5, "disagree": 0}, "on_each_pair's_order": {"agree": 10, "disagree": 0}, "mean_difference": 0.0746, "mean_absolute_difference_as_percent_of_the_mean_size": 13.9, "mean_absolute_difference_in_changes_between_members_as_percent_of_their_mean_size": 26.0}, "RPBE against r²SCAN": {"on_each_member's_sign": {"agree": 5, "disagree": 0}, "on_each_pair's_order": {"agree": 10, "disagree": 0}, "mean_difference": 0.0336, "mean_absolute_difference_as_percent_of_the_mean_size": 6.3, "mean_absolute_difference_in_changes_between_members_as_percent_of_their_mean_size": 13.1}, "PBEsol+SOC against r²SCAN": {"on_each_member's_sign": {"agree": 5, "disagree": 0}, "on_each_pair's_order": {"agree": 10, "disagree": 0}, "mean_difference": 0.0482, "mean_absolute_difference_as_percent_of_the_mean_size": 9.0, "mean_absolute_difference_in_changes_between_members_as_percent_of_their_mean_size": 12.6}}}, {"quantity": "the ballistic conductance per area along [1-100], in 1/(fΩ m²)", "methods_and_checks": ["Plane-wave DFT in VASP, for perfect, free-standing cuts through the crystal, relaxed in r²SCAN in their shortest repeat, and scaled to each other method's lattice. PBEsol+SOC has spin–orbit coupling. Sizes are nominal. The ballistic conductance counts the open channels at 300 K, and isn't a resistivity. It hasn't been checked against measurements."], "members": [{"member": "0.44 nm, of W3C3", "note": "It has moments in r²SCAN, unlike the bulk in these runs. r²SCAN tends to overestimate a metal's moments, so they may be too large or spurious. The methods differ by over half on the largest moment, which is part of their spread. In r²SCAN two starts ended in different states of the spins, and this is the lowest that we found.", "r²SCAN": 0.712, "PBEsol": 0.699, "RPBE": 0.639, "PBEsol+SOC": 0.43}, {"member": "0.73 nm, of W5C5", "note": "It has moments in r²SCAN, unlike the bulk in these runs. r²SCAN tends to overestimate a metal's moments, so they may be too large or spurious. The methods differ by over half on the largest moment, which is part of their spread.", "r²SCAN": 0.284, "PBEsol": 0.325, "RPBE": 0.308, "PBEsol+SOC": 0.319}, {"member": "1.17 nm, of W8C8", "note": "It has moments in r²SCAN, unlike the bulk in these runs. r²SCAN tends to overestimate a metal's moments, so they may be too large or spurious. The methods differ by over half on the largest moment, which is part of their spread.", "r²SCAN": 0.28, "PBEsol": 0.307, "RPBE": 0.293, "PBEsol+SOC": 0.291}, {"member": "1.75 nm, of W12C12", "note": "It has moments in r²SCAN, unlike the bulk in these runs. r²SCAN tends to overestimate a metal's moments, so they may be too large or spurious. The methods differ by over half on the largest moment, which is part of their spread. In RPBE two starts ended in different states of the spins. ", "r²SCAN": 0.279, "PBEsol": 0.288, "RPBE": 0.274, "PBEsol+SOC": 0.272}, {"member": "3.06 nm, of W21C21", "note": "It has moments in r²SCAN, unlike the bulk in these runs. r²SCAN tends to overestimate a metal's moments, so they may be too large or spurious. The methods differ by over half on the largest moment, which is part of their spread.", "r²SCAN": 0.258, "PBEsol": 0.274, "RPBE": 0.257, "PBEsol+SOC": 0.27}], "agreement": {"margin": 0.008, "all methods": {"on_each_member's_sign": {"agree": 5, "disagree": 0}, "on_each_pair's_order": {"agree": 6, "disagree": 0, "too_close_to_tell": 4}}, "PBEsol against r²SCAN": {"on_each_member's_sign": {"agree": 5, "disagree": 0}, "on_each_pair's_order": {"agree": 7, "disagree": 0, "too_close_to_tell": 3}, "mean_difference": 0.016, "mean_absolute_difference_as_percent_of_the_mean_size": 5.8, "mean_absolute_difference_in_changes_between_members_as_percent_of_their_mean_size": 13.8}, "RPBE against r²SCAN": {"on_each_member's_sign": {"agree": 5, "disagree": 0}, "on_each_pair's_order": {"agree": 7, "disagree": 0, "too_close_to_tell": 3}, "mean_difference": -0.0084, "mean_absolute_difference_as_percent_of_the_mean_size": 6.4, "mean_absolute_difference_in_changes_between_members_as_percent_of_their_mean_size": 23.2}, "PBEsol+SOC against r²SCAN": {"on_each_member's_sign": {"agree": 5, "disagree": 0}, "on_each_pair's_order": {"agree": 6, "disagree": 0, "too_close_to_tell": 4}, "mean_difference": -0.0462, "mean_absolute_difference_as_percent_of_the_mean_size": 19.1, "mean_absolute_difference_in_changes_between_members_as_percent_of_their_mean_size": 71.5}}}, {"quantity": "the excess energy over the bulk and any surplus element, for the nominal surface, as a mean of both faces, in J/m²", "methods_and_checks": ["Plane-wave DFT in VASP, for perfect, free-standing cuts through the crystal, relaxed in r²SCAN in their shortest repeat, and scaled to each other method's lattice. PBEsol+SOC has spin–orbit coupling. Sizes are nominal. The ballistic conductance counts the open channels at 300 K, and isn't a resistivity. It hasn't been checked against measurements."], "members": [{"member": "0.44 nm, of W3C3", "note": "It has moments in r²SCAN, unlike the bulk in these runs. r²SCAN tends to overestimate a metal's moments, so they may be too large or spurious. The methods differ by over half on the largest moment, which is part of their spread. In r²SCAN two starts ended in different states of the spins, and this is the lowest that we found.", "r²SCAN": 4.05, "PBEsol": 4.22, "RPBE": 3.56}, {"member": "0.73 nm, of W5C5", "note": "It has moments in r²SCAN, unlike the bulk in these runs. r²SCAN tends to overestimate a metal's moments, so they may be too large or spurious. The methods differ by over half on the largest moment, which is part of their spread.", "r²SCAN": 3.99, "PBEsol": 4.16, "RPBE": 3.5}, {"member": "1.17 nm, of W8C8", "note": "It has moments in r²SCAN, unlike the bulk in these runs. r²SCAN tends to overestimate a metal's moments, so they may be too large or spurious. The methods differ by over half on the largest moment, which is part of their spread.", "r²SCAN": 4.0, "PBEsol": 4.17, "RPBE": 3.51}, {"member": "1.75 nm, of W12C12", "note": "It has moments in r²SCAN, unlike the bulk in these runs. r²SCAN tends to overestimate a metal's moments, so they may be too large or spurious. The methods differ by over half on the largest moment, which is part of their spread. In RPBE two starts ended in different states of the spins. ", "r²SCAN": 4.0, "PBEsol": 4.17, "RPBE": 3.5}, {"member": "3.06 nm, of W21C21", "note": "It has moments in r²SCAN, unlike the bulk in these runs. r²SCAN tends to overestimate a metal's moments, so they may be too large or spurious. The methods differ by over half on the largest moment, which is part of their spread.", "r²SCAN": 4.0, "PBEsol": 4.17, "RPBE": 3.51}], "agreement": {"margin": 0.03, "all methods": {"on_each_member's_sign": {"agree": 5, "disagree": 0}, "on_each_pair's_order": {"agree": 4, "disagree": 0, "too_close_to_tell": 6}}, "PBEsol against r²SCAN": {"on_each_member's_sign": {"agree": 5, "disagree": 0}, "on_each_pair's_order": {"agree": 4, "disagree": 0, "too_close_to_tell": 6}, "mean_difference": 0.17, "mean_absolute_difference_as_percent_of_the_mean_size": 4.2, "mean_absolute_difference_in_changes_between_members_as_percent_of_their_mean_size": null}, "RPBE against r²SCAN": {"on_each_member's_sign": {"agree": 5, "disagree": 0}, "on_each_pair's_order": {"agree": 4, "disagree": 0, "too_close_to_tell": 6}, "mean_difference": -0.492, "mean_absolute_difference_as_percent_of_the_mean_size": 12.3, "mean_absolute_difference_in_changes_between_members_as_percent_of_their_mean_size": null}}}]}